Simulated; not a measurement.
{"property": "nucleation of a metal on a surface: a small cluster, flat against heaped", "metal": "W", "atoms": 5, "substrate": "TiN(111), with a full layer of F in the places of the next N", "series": ["W clusters on TiN(111), with a full layer of F in the places of the next N, by the number of atoms", "Clusters of 5 atoms on TiN(111), with a full layer of F in the places of the next N, by the metal", "Clusters of 5 W atoms, by the substrate"], "slab": "The slab was cut from the bulk crystal, with 7 atomic layers, of which 4 are Ti. The lowest 3 are held at the bulk's places. A held layer of O covers its back. Its cell has 108 atoms. The full, ordered layer is an idealised ending.", "method": "Plane-wave PAW DFT, with a dipole correction, a 3×3 k-mesh and 0.15 eV of Gaussian smearing, from which the energies are extrapolated to none. r²SCAN+rVV10 (cutoff 570 eV) chose the structures. RPBE (510 eV) and PBEsol (510 eV) relaxed those again wherever they give a value, with no wider search. All are on r²SCAN+rVV10's lattice. In the DFT code each final energy had a search for lower electronic states with collinear spins, which doesn't try every magnetic order. There is no spin–orbit, zero-point or thermal term, and no vibrations were calculated. The free atom is in each method's lowest state, which needn't be the real atom's.", "search": "The learned potentials PET-MAD-S v1.6.0 and PET-OMat-S v1.0.0 (with D3) and a third one relaxed 486 random, grown and altered starts, and any that split or came within 4.3 Å of its periodic image was dropped. r²SCAN+rVV10 at 450 eV on a 2×2 k-mesh shifted off Γ began to relax 22 of their low structures, and went on with 8, of which 4 had the full settings. A potential also chose some of the relaxations' steps, but every structure here ends on DFT's own forces (at most 0.06 eV/Å, or 0.08 in the other relaxed methods).", "definitions": "A cluster is heaped if an atom sits on top of others, or stands over 1.2 Å above one and clearly further from the slab, so an upright one counts. Any other is called flat, and can be tilted, puckered or even three-dimensional. Either may be a saddle. One under which a bond of the slab has parted counts apart, as reacted. Reactions, alloying and defects weren't searched for. But for their difference, the energies are of the lower of flat and heaped, and a positive binding is a gain.", "known_errors": "This method missed our own marks against measurements. In r²SCAN+rVV10, dimers' binding on metals had a median error of 47% (0.09 eV; always guessing the measured median gives 34%), too strong in 6 of 14, with the right sign in 10 of 11 changes over 0.1 eV. Lone atoms' binding, nearly all on metals, had a median error of 26% (0.53 eV; always guessing the measured median gives 15%), too strong in 21 of 26, with the right sign in 48 of 62 changes over 0.1 eV. Whether the flat cluster of six is the lower gave the observed wetting in 50 of 59 pairs, and wrongly said 'wets' in 9 and 'does not wet' in 0, while guessing that metals alone are wetted gets 50. No nitride, silica or passivated face was among these. A search of twice the effort from another seed, on 25 random pairs of this sort, ended over 0.1 eV lower for 8 of 129 structures and as much higher for 1 (by at most 1.2 eV, or 11% of that one's binding against free atoms). It found 6 forms that the first hadn't, and missed 3. With a denser mesh (and a metal one layer thicker) or a wider sheet, the binding per atom of 12 clusters of four against free atoms moved by at most 0.09 eV (2%). Heaped less flat moved by at most 0.11 eV (10% of its mean size), but for one case whose new search missed the lowest heap, by 2.0 eV.", "doubts": ["Some of these results are doubtful; see the notes after them."], "energies_eV": {"heaped less flat, for the whole cluster (positive if flat is lower)": {"r²SCAN+rVV10": -3.56, "PBEsol": -3.91}, "binding per atom, against lone adatoms": {"r²SCAN+rVV10": 3.98, "RPBE": 4.08, "PBEsol": 5.0}, "binding of the last atom, against a lone adatom": {"r²SCAN+rVV10": 6.01, "RPBE": 6.06, "PBEsol": 7.19}, "energy per atom over the bulk metal": {"r²SCAN+rVV10": 4.14, "RPBE": 3.54, "PBEsol": 4.07}, "binding per atom, against free atoms": {"r²SCAN+rVV10": 4.21, "RPBE": 4.12, "PBEsol": 5.07}, "binding against two clusters, of 3 and 2 atoms": {"r²SCAN+rVV10": 7.47, "RPBE": 6.69, "PBEsol": 7.95}}, "agreement_on_the_sign": {"heaped less flat, for the whole cluster (positive if flat is lower)": "all 2 methods agree", "binding per atom, against lone adatoms": "all 3 methods agree"}, "changes_of_form": ["In RPBE the flat cluster became heaped."], "reacted_over_the_lowest_intact_in_r²SCAN+rVV10_eV": -6.72, "structures_in_r²SCAN+rVV10": {"surface_cell_ang": [[10.35, 0.0], [-5.17, 8.96]], "flat": {"shape": "planar", "raised_atoms": 0, "distances_between_neighbours_ang": [2.16, 2.16, 2.38, 2.38, 2.67, 2.67, 3.12], "each_atom's_nearest_in_the_slab_ang": ["F 2.31", "F 2.27", "F 2.24", "F 2.24", "F 2.31"], "heights_over_the_clean_slab's_highest_atom_but_H_ang": [2.31, 2.34, 2.21, 2.21, 2.31], "largest_move_of_a_slab_atom_but_H_ang": 0.38, "bader_charge_e": 1.13, "atoms'_Hirshfeld_moments_muB": [0.8, -0.5, -1.0, -1.0, 0.8], "moment_of_the_cell_muB": -1.0, "work_function_eV": 4.39, "binding_within_the_cluster_lifted_off_and_frozen_eV": 15.91, "binding_of_that_frozen_cluster_to_the_slab_eV": 1.59, "distance_to_its_periodic_image_ang": 5.8, "atoms_from_its_middle_ang": ["W -1.90 0.17 0.03", "W 0.35 -0.60 0.07", "W 2.68 0.68 -0.07", "W -1.93 -1.99 -0.07", "W 0.80 1.74 0.04"], "nearest_slab_atoms_ang": ["F 3.22 0.71 -2.25", "F -2.23 -2.43 -2.25", "F 0.57 -0.99 -2.16", "F -2.37 0.95 -2.09", "F 0.35 2.53 -2.09"]}, "heaped": {"shape": "three-dimensional", "raised_atoms": 3, "distances_between_neighbours_ang": [2.32, 2.32, 2.33, 2.38, 2.43, 2.48, 2.49, 2.8, 2.87], "each_atom's_nearest_in_the_slab_ang": ["F 3.97", "F 4.25", "F 2.15, F 2.37", "F 2.28", "F 4.11"], "heights_over_the_clean_slab's_highest_atom_but_H_ang": [3.7, 4.34, 2.07, 2.36, 3.96], "largest_move_of_a_slab_atom_but_H_ang": 0.78, "bader_charge_e": 0.92, "atoms'_Hirshfeld_moments_muB": [0.0, 0.3, 0.0, 0.3, 0.3], "moment_of_the_cell_muB": 1.0, "work_function_eV": 3.47, "binding_within_the_cluster_lifted_off_and_frozen_eV": 19.19, "binding_of_that_frozen_cluster_to_the_slab_eV": 1.86, "distance_to_its_periodic_image_ang": 7.6, "atoms_from_its_middle_ang": ["W 0.93 1.25 0.41", "W -1.25 0.80 1.05", "W -0.96 -0.18 -1.22", "W 1.48 -0.56 -0.92", "W -0.20 -1.31 0.68"], "nearest_slab_atoms_ang": ["F -2.35 -0.70 -2.77", "F 2.30 -0.76 -3.04", "F -0.34 0.73 -3.31", "F -0.34 -2.32 -3.32"]}, "reacted": {"shape": "planar", "distances_between_neighbours_ang": [2.47, 2.5, 2.5, 2.5, 2.54, 2.83, 2.85], "each_atom's_nearest_in_the_slab_ang": ["F 1.87", "F 1.87", "F 1.88", "F 1.87", "F 1.97"], "heights_over_the_clean_slab's_highest_atom_but_H_ang": [1.18, 1.18, 0.94, 1.27, 0.85], "slab_bonds_parted": {"F–Ti": 14}, "largest_move_of_a_slab_atom_but_H_ang": 2.94, "bader_charge_e": 0.47, "atoms'_Hirshfeld_moments_muB": [0.0, 0.0, 0.0, 0.0, 0.0], "moment_of_the_cell_muB": 0.0, "work_function_eV": 5.63, "distance_to_its_periodic_image_ang": 6.0, "atoms_from_its_middle_ang": ["W -0.43 1.83 0.09", "W 1.78 0.57 0.09", "W -2.51 0.52 -0.14", "W -0.56 -1.01 0.18", "W 1.73 -1.91 -0.23"], "nearest_slab_atoms_ang": ["F 2.83 1.17 1.51", "F -0.47 3.12 1.44", "F -1.14 -2.04 1.63", "F -4.03 0.67 0.97", "F 2.71 -3.60 0.05", "Ti 2.82 -1.02 -2.27", "Ti 0.27 -2.48 -2.25", "Ti -2.23 1.89 -2.28", "Ti -2.22 -1.06 -2.24", "Ti 0.26 0.38 -2.27", "Ti 0.25 3.28 -2.25", "Ti 2.81 1.82 -2.26", "Ti 2.84 -3.94 -2.11", "F -3.28 3.40 -1.16", "Ti -4.82 0.44 -2.30", "F 2.09 3.50 -1.16", "F 4.72 -1.07 -1.12", "F -0.39 4.94 -1.15", "F -3.21 -2.66 -1.14", "F -0.63 -4.17 -1.14", "F 4.62 1.96 -1.13"]}}, "lone_adatom": {"binding_against_the_free_atom_eV": {"r²SCAN+rVV10": 0.23, "RPBE": 0.03, "PBEsol": 0.08}, "in_r²SCAN+rVV10": {"each_atom's_nearest_in_the_slab_ang": ["F 3.10, F 3.15"], "heights_over_the_clean_slab's_highest_atom_but_H_ang": [2.73], "largest_move_of_a_slab_atom_but_H_ang": 0.03, "bader_charge_e": 0.13, "atoms'_Hirshfeld_moments_muB": [5.7], "moment_of_the_cell_muB": 6.0, "work_function_eV": 4.22}}, "free_atom's_unpaired_electrons": {"r²SCAN+rVV10": 6.0, "RPBE": 6.0, "PBEsol": 6.0}, "bulk_metal_cohesive_energy_eV": {"r²SCAN+rVV10": 8.35, "RPBE": 7.66, "PBEsol": 9.14}, "clean_slab_in_r²SCAN+rVV10": {"work_function_eV": 4.28}, "other_runs": "Those of the lone adatom, the clean slab and the other references are in this pair's record of two atoms, and each smaller cluster's in its own.", "notes_on_the_results": {"doubts": ["With 4 and 5 W a learned potential gave a lower structure that came too near its periodic image, such as an endless chain, so a larger cell may hold a lower and longer shape.", "With 1, 2, 3, 4 and 5 W a reacted structure lies lower in r²SCAN+rVV10, so the intact ones that the energies use are only metastable."]}, "run_times": ["relaxations with a learned potential, and not DFT, 5 runs (113 atoms): 1 to 47 s each on one shared H100.", "search for a cluster's structures on the learned potential PET-MAD-S v1.6.0 (113 atoms): 1,345 s on 8 vCPUs (AMD EPYC).", "search for a cluster's structures on the learned potential PET-OMat-S v1.0.0 (113 atoms): 850 s on 8 vCPUs (AMD EPYC).", "r²SCAN+rVV10 points of a first look at a cluster, in the DFT code, 8 runs (113 atoms): 181 to 479 s each on 16 vCPUs (AMD EPYC, Intel Xeon, Intel Xeon 6975P-C).", "r²SCAN+rVV10 points of a first look at a cluster (first steps chosen on PET-OMat-S v1.0.0, corrected to them), in the DFT code, 11 runs (113 atoms): 200 to 1,320 s each on 16 vCPUs (AMD EPYC, AMD EPYC 9R45, Intel Xeon, Intel Xeon Platinum 8488C).", "r²SCAN+rVV10 points of a first look at a cluster (first steps chosen on PET-MAD-S v1.6.0, corrected to them), in the DFT code, 3 runs (113 atoms): 218 to 267 s each on 16 vCPUs (AMD EPYC, Intel Xeon).", "r²SCAN+rVV10 points that relax a cluster, in the DFT code (113 atoms): 159 s on 16 vCPUs (AMD EPYC).", "r²SCAN+rVV10 points that relax a cluster (first steps chosen on PET-MAD-S v1.6.0, corrected to them), in the DFT code, 2 runs (113 atoms): 1,286 to 1,847 s each on 16 vCPUs (AMD EPYC, AMD EPYC 9755).", "r²SCAN+rVV10 points that relax a cluster (first steps chosen on PET-MAD-S v1.6.0, corrected to them), in the DFT code (113 atoms): 318 s on 8 vCPUs (AMD EPYC 9755).", "r²SCAN+rVV10 points that relax a cluster, with the search for lower states, in the DFT code, 3 runs (113 atoms): 1,210 to 2,148 s each on 32 vCPUs (AMD EPYC 9755, Intel Xeon).", "r²SCAN+rVV10 points that relax a cluster, with the search for lower states (first steps chosen on PET-MAD-S v1.6.0, corrected to them), in the DFT code (113 atoms): 558 s on 32 vCPUs (AMD EPYC).", "RPBE points that relax a cluster, with the search for lower states, in the DFT code, 4 runs (113 atoms): 1,272 to 4,330 s each on 32 vCPUs (AMD EPYC 9755, Intel Xeon).", "PBEsol points that relax a cluster, with the search for lower states, in the DFT code, 2 runs (113 atoms): 840 to 1,805 s each on 32 vCPUs (AMD EPYC 9755, Intel Xeon).", "r²SCAN+rVV10 single points of a cluster lifted off its slab, with the search for lower states, in the DFT code, 2 runs (5 atoms): 539 to 571 s each on 8 vCPUs (AMD EPYC 9755, Intel Xeon)."]}